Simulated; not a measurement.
{"property": "structure and energy of a dislocation's core", "host": "BN", "host_structure": "zinc-blende", "dislocation": "Frank partial of vacancy type", "burgers_vector": "1/3⟨111⟩, 2.08 Å long", "line": "⟨110⟩", "fault_plane": "{111}", "form": "a bonding that a classical potential proposed", "series": "The Frank partial of vacancy type by host and by form, and the dislocations of c-BN.", "cell": "A periodic cell of 312 atoms, 5.1 Å long along the line, has two straight dislocations of opposite sign, joined by a ribbon of intrinsic stacking fault. Each lies 13 Å from the nearest other, and the cell was strained to cancel its mean stress, except along the line. The two cores are chemically unlike, and can carry opposite charges, which shifts each one's electrostatic potential.", "method": "Plane-wave PAW DFT, at 0 K, with no vibrations or spin–orbit coupling. Every run has a cutoff of 330 eV (the middle of its fade, and below the program's default for many elements) and Gaussian smearing of 0.01 eV. r²SCAN relaxed the structures, at its own lattice. The values in HSE06 and a dielectric-dependent r²SCAN hybrid (22.4% exact exchange, which is 1/ε∞ in r²SCAN) are single points on those. Each supercell's energy follows the DFT code's search for lower electronic states, magnetic ones included. Forces are under 0.005 eV/Å on a 1×1×2 k-mesh that is shifted by a quarter step. The final energies and bands are on Γ-centred meshes, of 1×1×6 in r²SCAN, and 1×1×4 in HSE06 and the dielectric-dependent r²SCAN hybrid.", "search": "Classical potentials, fitted to other crystals of this sort or to this one, relaxed 7346 starts from elasticity, some after heating. DFT relaxed 3 of their low or well-known forms. The learned potential PET-MAD then relaxed 320 random leaps from the lowest, and DFT relaxed 1 of its other forms. Any that then split widely, glided or reacted with its partner is left out, though it may be lower. Only neutral, stoichiometric cells of this period were tried.", "definition": "Energies are for each Å of one dislocation, as the mean of the two. The excess is over the same atoms in the perfect crystal, and depends on this cell. The core's energy is that less the array's anisotropic elastic energy and the fault's, such that a lone dipole of width d along x has 2 E_core + 2 K ln(d/b) + γd. So it depends on the choice of b as the core's radius. The excess volume is the cell's over the crystal's for the same atoms, at the crystal's length along the line. Forms are compared by the core's energy, with r²SCAN's elastic and fault energies in every method.", "known_errors": "This kind of calculation missed its check against measurements. Only 4 of 11 HSE06 level depths were within a factor of 1.5 (median error 61%), and those of partials in CdTe, ZnSe and GaN, which charge each other in these cells, were 680–850% too deep. r²SCAN matched 9 of 11 imaged forms, no better than guessing, missing AlN's edge and GaN's mixed core. Two spacings in CdTe were 1% and 11% too wide. Energies and bond lengths are unchecked. For the lowest forms of 12 partials and Lomer dislocations, a cell with 1.8 times the atoms changed the core's energy by 0.005 eV/Å (2%) on average, and the array's HSE06 gap by 0.05 eV (5%). Split and metallic cores can change several times as much. In 19 random cases, twice as many leaps from another seed found a lower form twice, by up to 0.015 eV/Å (4%), and once missed the first search's, by 0.07 eV/Å (12%). In 58 tests of r²SCAN, PBEsol and RPBE on small cells, these settings gave forces within 0.5% of those at 600 eV with the default cores.", "doubts": ["Some of these results are doubtful; see the notes after them."], "excess_energy_eV_per_ang": {"r²SCAN": 3.92, "HSE06": 4.002, "dielectric-dependent r²SCAN hybrid": 4.109}, "agreement": "They span 0.189 eV/Å, or 5% of their mean size.", "in_r²SCAN": {"core_energy_eV_per_ang": 3.146, "elastic_energy_eV_per_ang": 0.683, "prefactor_K_eV_per_ang": 1.013, "fault_energy_mJ_per_m2": 207, "excess_volume_ang3_per_ang": 2.4, "crystal": {"lattice_ang": {"a": 3.61}, "stiffness_GPa": {"C11": 824, "C12": 175, "C44": 468}}}, "forms": {"energy_over_r²SCAN's_lowest_form_eV_per_ang": {"B core: a bonding that a classical potential proposed, split or spread over 4 Å; N core: a bonding that a classical potential proposed": {"r²SCAN": 0.0, "HSE06": 0.0, "dielectric-dependent r²SCAN hybrid": 0.0}, "a bonding that a classical potential proposed": {"r²SCAN": 0.242, "HSE06": 0.239, "dielectric-dependent r²SCAN hybrid": 0.24}, "another bonding, which relaxed from the start '5/7 ring, with every atom fourfold' (rings as seen along the line)": {"r²SCAN": 0.333, "HSE06": 0.336, "dielectric-dependent r²SCAN hybrid": 0.338}}, "agreement": "No method puts another form more than 0.005 eV/Å below r²SCAN's lowest.", "caution": "Some of these results are doubtful; see the notes after them.", "notes_on_the_results": {"caution": ["The forms' two cores ended from 14 to 16 Å apart along x. The elastic term makes up for that only roughly: one 60° core of Si differed by 0.06 eV/Å (18%) between 17 and 21 Å."]}}, "Kohn_Sham_levels": {"about": "In eV above the perfect crystal's valence edge, as the potential at the atoms farthest from the cores places it, and at the mesh's k-points. Each lowest_empty_level includes any fall that r²SCAN finds on a mesh with 3×3 points across the line, which catches valleys away from Γ. They include the shifts from the array's strain and its fault. Where has_gap is false, bands overlap or are partly filled. bands has up to four filled and four empty ones that reach into the gap (in a magnetic cell each is one spin's), each as its lowest and highest level, its filling, and at its end nearest mid-gap its shares within 2.3 bonds of the B core and the N core (where an even spread gives 0.11).", "r²SCAN": {"crystal's_gap": 5.0, "highest_filled_level": 2.32, "lowest_empty_level": 2.32, "has_gap": false, "sum_of_the_moments'_sizes_muB": 0.74}, "HSE06": {"crystal's_gap": 5.79, "highest_filled_level": 2.69, "lowest_empty_level": 3.34, "has_gap": true, "sum_of_the_moments'_sizes_muB": 1.38, "bands": [[0.42, 1.18, 1.0, 0.0, 0.94], [0.42, 1.39, 1.0, 0.0, 0.95], [0.61, 2.69, 1.0, 0.96, 0.0], [0.64, 2.69, 1.0, 0.96, 0.0], [3.34, 4.27, 0.0, 0.0, 0.96], [3.52, 4.33, 0.0, 0.0, 0.96], [3.6, 5.58, 0.0, 0.97, 0.0], [3.6, 5.58, 0.0, 0.97, 0.0]]}, "dielectric-dependent r²SCAN hybrid": {"crystal's_gap": 6.68, "highest_filled_level": 2.69, "lowest_empty_level": 4.22, "has_gap": true, "sum_of_the_moments'_sizes_muB": 1.56}}, "structure_in_r²SCAN": {"about": "z is along the line, and y normal to {111}. The atoms nearest to a core are given as element, x, y and z in Å from its middle, and Löwdin charge in e (less the cell's mean). Atoms count as bonded within 1.2 times the crystal's bond, and like ones that share no unlike neighbour within 1.22 times their covalent radii's sum and 1.4 bonds (1.5 if both lack a neighbour). A core is named after the element of most of its oddly bonded atoms.", "cell_ang": [[14.23, -13.55, -1.18], [12.65, 13.55, 1.25], [0.0, 0.0, 5.11]], "B core": {"period_ang": 2.55, "in_5.11_ang_of_line": {"rings_of_3_4_5_or_7_atoms": {"5": 4}, "atoms_without_their_four_usual_neighbours": {"B bonded to 2 B and 2 N": 4, "B bonded to 3 N": 2, "N bonded to 3 B": 2}}, "shortest_and_longest_bonds_ang": {"B–N": [1.47, 1.67], "B–B": [1.64, 2.02]}, "least_and_greatest_bond_angle_deg": [88, 134], "least_and_greatest_Voronoi_volume_percent_over_the_crystal's": [-11.4, 21.9], "electron's_potential_energy_around_it_over_the_far_atoms'_eV": 0.01, "atoms": ["B -0.71 -0.61 0.80 0.14", "B -0.71 -0.61 3.36 0.14", "N 0.66 -1.10 2.84 -0.38", "N 0.66 -1.10 0.29 -0.38", "B -1.28 0.55 2.35 0.12", "B -1.28 0.55 4.91 0.12", "B 1.34 -0.46 1.50 0.41", "B 1.34 -0.46 4.05 0.41", "N 1.22 1.45 3.87 -0.41", "N 1.22 1.45 1.32 -0.41", "B 0.51 2.12 5.10 0.39", "B 0.51 2.12 2.55 0.39", "N -1.04 2.00 2.45 -0.36", "N -1.04 2.00 5.00 -0.36", "N -1.83 -1.62 1.11 -0.37", "N -1.83 -1.62 3.66 -0.37", "N -2.72 0.25 4.93 -0.36", "N -2.72 0.25 2.38 -0.36", "B 0.60 -2.76 0.11 0.40", "B 0.60 -2.76 2.66 0.40", "B -2.63 -1.24 2.39 0.39", "B -2.63 -1.24 4.94 0.39", "N 2.82 -0.87 1.42 -0.38", "N 2.82 -0.87 3.98 -0.38"]}, "N core": {"period_ang": 5.11, "in_5.11_ang_of_line": {"rings_of_3_4_5_or_7_atoms": {"5": 2, "7": 6}, "atoms_without_their_four_usual_neighbours": {"N bonded to 2 B and 1 N": 4}}, "shortest_and_longest_bonds_ang": {"B–N": [1.46, 1.78], "N–N": [1.31, 1.32]}, "least_and_greatest_bond_angle_deg": [88, 141], "least_and_greatest_Voronoi_volume_percent_over_the_crystal's": [-11.4, 16.5], "electron's_potential_energy_around_it_over_the_far_atoms'_eV": -0.0, "atoms": ["N -0.16 0.38 2.98 -0.14", "N -0.17 0.45 0.48 -0.15", "N 0.41 -0.71 0.27 -0.16", "N 0.43 -0.75 2.67 -0.15", "B 1.00 1.33 3.59 0.39", "B 1.00 1.35 1.04 0.38", "B -1.58 0.69 2.73 0.38", "B -1.58 0.72 0.19 0.38", "B 1.86 -0.46 0.00 0.36", "B 1.87 -0.47 2.53 0.36", "N 1.83 1.00 4.94 -0.36", "N 1.83 1.00 2.38 -0.36", "B 0.09 -2.15 0.12 0.36", "B 0.10 -2.17 2.65 0.36", "N -2.27 0.07 4.00 -0.39", "N -2.28 0.06 1.45 -0.39", "N 2.51 -0.99 3.83 -0.36", "N 2.53 -1.00 1.27 -0.36", "N -1.45 -2.34 0.11 -0.38", "N -1.45 -2.34 2.66 -0.38", "B -2.17 -1.71 3.94 0.40", "B -2.18 -1.71 1.39 0.40", "N -1.50 2.40 2.59 -0.40", "N -1.50 2.41 0.04 -0.39", "N 0.83 -2.77 3.93 -0.38", "N 0.77 2.81 3.76 -0.37", "N 0.84 -2.79 1.37 -0.38", "N 0.78 2.82 1.21 -0.37"]}}, "notes_on_the_results": {"doubts": ["In r²SCAN this cell has little or no gap, so its energy and structure may depend on the few k-points along the line, and a hybrid's gap or moments there can be false."]}, "run_times": ["r²SCAN relaxations of a clean dipole's atoms and cell, in the DFT code, 2 runs (308 to 312 atoms): 1,018 to 1,055 s each on 8 vCPUs (AMD EPYC).", "r²SCAN band edges of a clean dipole, in the DFT code, 2 runs (312 atoms): 91 to 116 s each on 16 vCPUs (AMD EPYC).", "r²SCAN band edges of a clean dipole, in the DFT code (312 atoms): 47 s on one H100.", "r²SCAN single point of a clean dipole, with a search for lower electronic states, in the DFT code (312 atoms): 1,276 s on 8 vCPUs (AMD EPYC).", "HSE06 single point of a clean dipole, with a search for lower electronic states, in the DFT code (312 atoms): 40 s on one H100.", "dielectric-dependent r²SCAN hybrid single point of a clean dipole, with a search for lower electronic states, in the DFT code (312 atoms): 46 s on one H100.", "r²SCAN relaxations of the stacking fault alone, in the DFT code (12 atoms): 14 s on 8 vCPUs (AMD EPYC).", "a search for other forms of the cores, with the learned potential PET-MAD, 2 runs (308 to 312 atoms): 694 to 934 s each on 16 vCPUs (AMD EPYC, Intel Xeon).", "r²SCAN single point of the perfect supercell, with a search for lower electronic states, in the DFT code (336 atoms): 184 s on 8 vCPUs (AMD EPYC).", "HSE06 single point of the perfect supercell, with a search for lower electronic states, in the DFT code (336 atoms): 19 s on one H200.", "dielectric-dependent r²SCAN hybrid single point of the perfect supercell, with a search for lower electronic states, in the DFT code (336 atoms): 22 s on one H200."]}